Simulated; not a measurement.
{"material": "R-3c AlF₃(0001) on P6₃/mmc MnTe(10-12)", "family": "junctions of semiconductors and insulators", "design": {"substrate": "MnTe", "film": "AlF3", "fit": 1}, "method": "One abrupt interface between two stoichiometric slabs in vacuum, at 0 K, with the film strained to the substrate. Indices are on the axes of each space group's standard setting. Each crystal was relaxed beforehand in r²SCAN+rVV10 in VASP. The learned potential PET-MAD ranked its faces and endings, and with D3 chose the arrangement, and but for magnetic metals and some other magnets set the film's thinning and inner displacements and each slab's far face, which DFT holds as they are. r²SCAN+rVV10 in our DFT code (PAW, 480 eV, dipole correction) relaxed up to 6 Å on each side of the interface, and the same atoms of each slab alone, for up to three pairs of endings. The values are those of the pair with the highest work of separation less the cost of its two cuts, which is the potential's less what the bare slabs gain in DFT. Band edges are those of the unstrained bulk crystals in HSE06, plus any spin–orbit shift from r²SCAN in VASP, lined up by the atoms' potentials in each slab's middle, and followed to the interface along any field there.", "check_against_measurements": {"summary": "The valence offsets were compared with published measurements on 103 pairs, whatever face was measured, and the conduction offsets on 40, many of them derived from measured gaps. They were 0.91 and 0.93 eV off (root mean square). Half of the valence offsets were within 0.38 eV, but 19 missed by over 1 eV, and the worst by 3.9 eV. Sorted afterwards, those with a face that is said to be made neutral by a partly filled plane, or with a warning of a field, did no better than predicting no change, and those with a gap of over 6 eV were about 1.2 eV off. The work and the dipole are unchecked. About a fifth of the library was added after this comparison: most of its magnets, ordered alloys and semimetals, every crystal of over 24 atoms, and those with Pr, Nd or a noble gas.", "properties": {"valence offset": {"bar": "missed, with a mean error in a change of 0.92 eV, against a bar of 0.35 and 1.76 for predicting no change", "least_change_taken_as_resolved": "0.95 eV"}, "conduction offset": {"bar": "missed, with a mean error in a change of 0.70 eV, against a bar of 0.35 and 1.42 for predicting no change", "least_change_taken_as_resolved": "0.95 eV"}}}, "known_limit": "Our DFT code often warns that a k-mesh, which is shifted off Γ, lacks the crystal's symmetry. For 107 bulk crystals with that warning, the HSE06 gaps were within 0.1 eV of VASP's. Its effect on the slabs is untested.", "warnings": ["HSE06 can miss a magnet's gap by over 1 eV. It makes those of iron(III)'s and chromium(III)'s oxides too wide, and those of manganese(II)'s compounds too narrow.", "Nothing tests how far the two crystals would react in time, or whether this interface could be grown. Other faces, endings or oxygen contents can give very different values."], "caution": "Some of these results are doubtful; see the notes after them.", "substrate": {"formula": "MnTe", "space_group": "P6_3/mmc", "lattice_lengths_A": [4.113, 4.113, 6.571], "face": "(10-12)", "cells_in_the_ending": 1, "outer_planes_before_relaxing": "Te, Mn₂ at 0.4 Å, Te at 0.8 Å, Te at 2.4 Å", "on_the_relaxed_bare_face": "each element's outermost atom lies at a depth of 0.0 Å for Te and 0.6 Å for Mn", "space_group_note": "The group is that without the spins. The cell was relaxed in a magnetic order of lower symmetry.", "hse06_gap_eV": 1.07, "r2scan_rvv10_gap_without_spin_orbit_coupling_eV": 0.75, "spin_orbit_coupling_included": true, "bare_ionisation_energy_eV": 4.63, "bare_electron_affinity_eV": 3.57}, "film": {"formula": "AlF3", "space_group": "R-3c", "lattice_lengths_A": [4.795, 4.795, 12.48], "face": "(0001)", "cells_in_the_ending": 2, "outer_planes_before_relaxing": "F₃, Al₂ at 1.0 Å, F₆ at 2.1 Å", "on_the_relaxed_bare_face": "each element's outermost atom lies at a depth of 0.0 Å for F and 1.4 Å for Al", "note": "The lattice lengths are the unstrained crystal's, and the bare levels the strained film's.", "hse06_gap_eV": 10.75, "r2scan_rvv10_gap_without_spin_orbit_coupling_eV": 9.22, "spin_orbit_coupling_included": false, "bare_ionisation_energy_eV": 14.46, "bare_electron_affinity_eV": 3.72}, "fit": "4 cells of AlF₃(0001) on 2 of MnTe(10-12), with [1-100] along [1-210], in 79.7 Å² and 224 atoms; the film is strained by +1.1% and −1.0% in the plane and −0.2% along its normal", "values": {"valence_offset_eV": -7.73, "conduction_offset_eV": 1.96, "work_of_separation_J_per_m2": 0.59, "shortest_distance_across_A": 2.14, "interface_dipole_eV": 2.11, "alignment": "straddling (type I), with the lower conduction edge in MnTe and the higher valence edge in MnTe"}, "standard_errors": {}, "definitions": {"valence_offset_eV": "The film's valence edge less the substrate's.", "conduction_offset_eV": "The film's conduction edge less the substrate's.", "work_of_separation_J_per_m2": "The energy to part the interface into two relaxed slabs, with the film still strained.", "shortest_distance_across_A": "The shortest distance between an atom of the substrate and one of the film.", "interface_dipole_eV": "How far joining raises the film's levels against the substrate's, from where a common vacuum level puts them."}, "search": ["the learned potential PET-MAD, with D3's dispersion, relaxed 32 placings of 2 pairs of endings, and has a work of separation of 0.91 J/m² for this one", "MnTe ends, before relaxing and in one cell of its face, in Te, Mn₂ at 0.4 Å, Te at 0.8 Å, Te at 2.4 Å", "AlF₃(0001) is made neutral by a partly filled outer plane, and ends, before relaxing and in 2 cells of its face, in F₃, Al₂ at 1.0 Å, F₆ at 2.1 Å", "the potential has no spin, and was given Mg in place of Mn"], "other_endings": ["in the same DFT with AlF₃ ending in F, Al at 1.0 Å, F₅ at 2.1 Å, which ranks 0.08 J/m² behind: valence offset −7.20 eV, conduction offset +2.48 eV, dipole +1.54 eV and work of separation 0.47 J/m², with a bare ionisation energy of 13.38 eV for AlF₃ and F–Mn nearest across (its joined cell's furthest atom, of F, moved 2.24 Å; less sure, for a rearranged joined cell and a rearranged bare slab)"], "bonding": "shortest distance across 2.14 Å (F–Mn, the film's atom first); contacts within 1.17 times their covalent radii and 0.7 Å of both atoms' shortest: F–Mn 7.5 per nm² at 2.14–2.28 Å, Al–Te 2.5 per nm² at 2.57–2.74 Å", "magnetism": ["bulk MnTe is antiferromagnetic, with 4.3 µB on Mn, which came lowest from 6 collinear starts in VASP's r²SCAN before it was relaxed, by 33 meV for each magnetic atom; longer and non-collinear orders weren't tried, and the real crystal's may differ", "in our DFT code's spheres, which differ from VASP's, its magnetic atoms nearest the interface have 4.0 to 4.1 µB on Mn, against 4.3 to 4.4 µB on Mn at the bare face; inside the slab they have 4.3 to 4.4 µB on Mn", "MnTe's cells are counted as magnetic ones, and its slab's moments needn't cancel", "MnTe's spin–orbit shifts are for one arbitrary direction of its spins", "with spins started as in the bulk, the joined cell has 0.0 µB, and its parts 0.0"], "moments_of_the_structures_atoms_bohr_magnetons": [-0.03, 4.4, -4.45, -0.0, 0.01, 4.43, -4.41, -0.01, 0.0, 4.37, -4.37, -0.0, 0.0, 4.35, -4.35, -0.0, 0.0, 4.35, -4.35, 0.0, -0.0, 4.35, -4.35, 0.0, 0.0, 4.35, -4.3, 0.0, -0.0, 4.36, -4.33, 0.02, 0.0, 4.3, -4.34, 0.01, 0.01, 4.08, -4.02, -0.01, -0.03, 4.4, -4.45, -0.0, 0.01, 4.43, -4.41, -0.01, 0.0, 4.37, -4.37, -0.0, 0.0, 4.35, -4.35, -0.0, 0.0, 4.35, -4.35, 0.0, 0.0, 4.35, -4.35, 0.0, -0.0, 4.35, -4.36, 0.0, 0.0, 4.32, -4.34, -0.01, 0.0, 4.34, -4.35, 0.0, -0.0, 4.04, -4.1, -0.02, -0.0, -0.0, -0.0, -0.0, -0.0, -0.0, -0.0, 0.0, 0.0, 0.0, -0.0, -0.0, -0.0, 0.0, 0.0, 0.0, 0.0, 0.0, 0.0, -0.0, -0.0, 0.0, 0.0, 0.0, 0.0, 0.0, 0.0, -0.0, -0.0, 0.0, 0.0, 0.0, 0.0, 0.0, 0.0, -0.0, -0.0, 0.0, 0.0, 0.0, 0.0, 0.0, 0.0, -0.0, -0.0, -0.0, -0.0, -0.0, -0.0, 0.0, -0.0, -0.0, -0.0, 0.0, -0.0, -0.0, -0.0, 0.0, -0.0, -0.0, -0.0, -0.0, 0.0, 0.0, 0.0, -0.0, -0.0, 0.0, 0.0, 0.02, 0.02, 0.02, 0.0, -0.0, -0.0, 0.0, -0.0, 0.0, 0.0, 0.0, 0.0, 0.0, -0.0, -0.0, -0.0, 0.0, 0.0, 0.0, 0.0, 0.0, 0.0, -0.0, -0.0, 0.0, 0.0, 0.0, 0.0, 0.0, 0.0, -0.0, -0.0, 0.0, 0.0, 0.0, 0.0, 0.0, 0.0, -0.0, -0.0, 0.0, 0.0, 0.0, 0.0, 0.0, 0.0, -0.0, -0.0, -0.0, -0.0, 0.0, 0.0, -0.0, -0.0, -0.0, 0.0, -0.0, 0.0, -0.0, -0.0, -0.0, -0.0, -0.0, 0.0, 0.0, -0.0, -0.0, -0.0, -0.0, 0.0, -0.0, -0.0, -0.02, -0.03, -0.02], "structure": {"cell_A": [[8.225, 0.0, 0.0], [0.0, 9.691, 0.0], [0.0, 0.0, 57.6]], "symbols": "Te Mn Mn Te Te Mn Mn Te Te Mn Mn Te Te Mn Mn Te Te Mn Mn Te Te Mn Mn Te Te Mn Mn Te Te Mn Mn Te Te Mn Mn Te Te Mn Mn Te Te Mn Mn Te Te Mn Mn Te Te Mn Mn Te Te Mn Mn Te Te Mn Mn Te Te Mn Mn Te Te Mn Mn Te Te Mn Mn Te Te Mn Mn Te Te Mn Mn Te F F F Al Al F F F F F F Al Al F F F F F F Al Al F F F F F F Al Al F F F F F F Al Al F F F F F F Al Al F F F F F F Al Al F F F F F F Al Al F F F F F F Al Al F F F F F F Al Al F F F F F F Al Al F F F F F F Al Al F F F F F F Al Al F F F F F F Al Al F F F F F F Al Al F F F F F F Al Al F F F F F F Al Al F F F F F F Al Al F F F", "substrate_atoms": 80, "positions_from_the_learned_potential_A": [[2.06, 2.89, 6.89], [2.05, 5.64, 7.7], [0.0, 1.05, 7.53], [2.06, 8.47, 7.66], [4.11, 5.33, 9.58], [0.0, 8.21, 9.86], [2.06, 3.22, 9.84], [0.0, 1.31, 10.4], [2.06, 7.89, 12.08], [2.06, 1.06, 12.49], [0.0, 5.9, 12.49], [2.06, 3.92, 12.89], [4.11, 0.82, 14.5], [0.0, 3.68, 14.9], [2.06, 8.52, 14.9], [0.0, 6.54, 15.3], [2.06, 3.43, 16.91], [2.06, 6.29, 17.32], [0.0, 1.45, 17.32], [2.06, 9.15, 17.72], [4.11, 6.05, 19.33], [0.0, 8.91, 19.73], [2.06, 4.07, 19.73], [0.0, 2.08, 20.13], [2.06, 8.67, 21.74], [2.06, 1.84, 22.15], [0.0, 6.68, 22.15], [2.06, 4.7, 22.55], [4.11, 1.6, 24.16], [0.0, 4.46, 24.56], [2.06, 9.3, 24.56], [8.21, 7.31, 24.93], [2.13, 4.18, 26.71], [1.91, 7.02, 27.0], [8.21, 2.25, 27.18], [2.12, 0.15, 27.54], [4.13, 6.5, 30.01], [0.11, 9.64, 29.7], [1.91, 4.65, 29.71], [8.11, 2.79, 29.94], [6.17, 2.89, 6.89], [6.17, 5.64, 7.7], [4.11, 1.05, 7.53], [6.17, 8.47, 7.66], [0.0, 5.33, 9.58], [4.11, 8.21, 9.86], [6.17, 3.22, 9.84], [4.11, 1.31, 10.4], [6.17, 7.89, 12.08], [6.17, 1.06, 12.49], [4.11, 5.9, 12.49], [6.17, 3.92, 12.89], [8.23, 0.82, 14.5], [4.11, 3.68, 14.9], [6.17, 8.52, 14.9], [4.11, 6.54, 15.3], [6.17, 3.43, 16.91], [6.17, 6.29, 17.32], [4.11, 1.45, 17.32], [6.17, 9.15, 17.72], [8.23, 6.05, 19.33], [4.11, 8.91, 19.73], [6.17, 4.07, 19.73], [4.11, 2.08, 20.13], [6.17, 8.67, 21.74], [6.17, 1.84, 22.15], [4.11, 6.68, 22.15], [6.17, 4.7, 22.55], [8.23, 1.6, 24.16], [4.11, 4.46, 24.56], [6.17, 9.3, 24.56], [4.12, 7.3, 25.09], [6.12, 4.19, 26.67], [6.31, 6.97, 27.1], [4.17, 2.14, 27.1], [6.16, 0.11, 27.6], [0.07, 6.88, 29.07], [4.18, 9.37, 29.65], [6.32, 4.79, 30.31], [3.79, 2.37, 30.19], [1.78, 2.72, 50.71], [7.52, 9.4, 50.08], [5.05, 0.58, 50.52], [1.77, 2.7, 49.09], [6.11, 0.18, 49.32], [7.01, 1.29, 48.22], [6.08, 8.45, 48.2], [0.41, 8.02, 48.16], [2.94, 8.53, 48.29], [2.09, 1.19, 48.32], [4.61, 0.75, 48.11], [7.2, 2.69, 47.16], [3.22, 0.28, 47.18], [7.49, 8.99, 46.14], [0.12, 1.73, 46.12], [5.86, 2.18, 46.09], [3.36, 1.74, 46.13], [4.23, 8.98, 46.09], [1.76, 9.48, 46.19], [0.39, 0.27, 45.09], [4.48, 2.68, 45.06], [5.59, 8.5, 44.04], [4.74, 1.23, 44.04], [7.22, 0.76, 44.04], [1.48, 1.23, 44.04], [0.63, 8.5, 44.04], [3.11, 8.03, 44.04], [5.85, 0.26, 43.0], [1.74, 2.69, 43.0], [6.11, 1.71, 41.96], [6.97, 8.99, 41.97], [4.48, 9.45, 41.96], [2.0, 8.98, 41.96], [2.86, 1.72, 41.97], [0.37, 2.19, 41.96], [7.22, 2.69, 40.93], [3.11, 0.26, 40.93], [4.22, 1.23, 39.89], [3.37, 8.5, 39.89], [5.85, 8.03, 39.89], [0.11, 8.5, 39.89], [7.48, 1.23, 39.89], [1.74, 0.76, 39.89], [4.48, 2.69, 38.85], [0.37, 0.26, 38.85], [4.74, 8.98, 37.81], [5.6, 1.72, 37.81], [3.11, 2.19, 37.81], [0.62, 1.71, 37.81], [1.48, 8.99, 37.81], [7.22, 9.45, 37.81], [5.84, 0.26, 36.79], [1.74, 2.69, 36.8], [2.82, 8.55, 35.79], [2.02, 1.3, 35.67], [4.5, 0.78, 35.7], [6.98, 1.18, 35.68], [6.05, 8.47, 35.72], [0.32, 8.04, 35.79], [3.1, 0.26, 34.7], [7.23, 2.64, 34.68], [3.44, 1.58, 33.47], [4.11, 8.82, 33.76], [1.68, 9.43, 33.72], [7.47, 8.99, 33.72], [0.13, 1.73, 33.48], [5.9, 2.09, 33.56], [4.47, 7.57, 32.53], [0.33, 0.19, 32.64], [1.43, 9.59, 31.31], [4.79, 8.99, 31.52], [7.3, 0.05, 31.43], [1.78, 7.56, 50.71], [7.52, 4.56, 50.08], [5.05, 5.42, 50.52], [1.77, 7.55, 49.09], [6.11, 5.03, 49.32], [7.01, 6.14, 48.22], [6.08, 3.61, 48.2], [0.41, 3.18, 48.16], [2.94, 3.69, 48.29], [2.09, 6.04, 48.32], [4.61, 5.59, 48.11], [7.2, 7.53, 47.16], [3.22, 5.13, 47.18], [7.49, 4.15, 46.14], [0.12, 6.58, 46.12], [5.86, 7.03, 46.09], [3.36, 6.59, 46.13], [4.23, 4.13, 46.09], [1.76, 4.64, 46.19], [0.39, 5.11, 45.09], [4.48, 7.53, 45.06], [5.59, 3.66, 44.04], [4.74, 6.08, 44.04], [7.22, 5.61, 44.04], [1.48, 6.08, 44.04], [0.63, 3.65, 44.04], [3.11, 3.19, 44.04], [5.85, 5.11, 43.0], [1.74, 7.53, 43.0], [6.11, 6.56, 41.96], [6.97, 4.14, 41.97], [4.48, 4.61, 41.96], [2.0, 4.14, 41.96], [2.86, 6.56, 41.97], [0.37, 7.03, 41.96], [7.22, 7.53, 40.93], [3.11, 5.11, 40.93], [4.22, 6.08, 39.89], [3.37, 3.65, 39.89], [5.85, 3.19, 39.89], [0.11, 3.66, 39.89], [7.48, 6.08, 39.89], [1.74, 5.61, 39.89], [4.48, 7.53, 38.85], [0.37, 5.11, 38.85], [4.74, 4.14, 37.81], [5.6, 6.56, 37.81], [3.11, 7.03, 37.81], [0.62, 6.56, 37.81], [1.48, 4.14, 37.81], [7.22, 4.61, 37.81], [5.84, 5.09, 36.78], [1.73, 7.55, 36.81], [2.86, 3.7, 35.82], [2.03, 6.16, 35.71], [4.51, 5.63, 35.67], [6.94, 6.04, 35.66], [6.1, 3.63, 35.68], [0.36, 3.14, 35.71], [3.08, 5.11, 34.74], [7.2, 7.54, 34.73], [3.38, 6.45, 33.46], [3.99, 4.02, 33.69], [1.61, 4.58, 33.88], [7.5, 4.08, 33.63], [0.22, 6.7, 33.69], [5.91, 7.08, 33.45], [4.56, 2.77, 32.59], [0.35, 5.19, 32.79], [1.58, 5.18, 31.59], [5.59, 4.04, 31.97], [7.34, 5.73, 31.72]], "relaxed_positions_A": [[2.06, 2.89, 6.89], [2.05, 5.64, 7.7], [0.0, 1.05, 7.53], [2.06, 8.47, 7.66], [4.11, 5.33, 9.58], [0.0, 8.21, 9.86], [2.06, 3.22, 9.84], [0.0, 1.31, 10.4], [2.06, 7.89, 12.08], [2.06, 1.06, 12.49], [0.0, 5.9, 12.49], [2.06, 3.92, 12.89], [4.11, 0.82, 14.5], [0.0, 3.68, 14.9], [2.06, 8.52, 14.9], [0.0, 6.54, 15.3], [2.06, 3.43, 16.91], [2.06, 6.29, 17.32], [0.0, 1.45, 17.32], [2.06, 9.15, 17.72], [4.11, 6.05, 19.33], [0.0, 8.91, 19.73], [2.06, 4.07, 19.73], [0.0, 2.08, 20.13], [2.06, 8.67, 21.74], [2.06, 1.84, 22.15], [0.0, 6.68, 22.15], [2.06, 4.7, 22.55], [4.11, 1.6, 24.16], [0.0, 4.46, 24.56], [2.06, 9.3, 24.56], [8.21, 7.32, 24.87], [2.11, 4.22, 26.56], [1.92, 7.07, 26.86], [8.21, 2.31, 27.01], [2.12, 0.21, 27.36], [4.11, 6.6, 29.78], [0.07, 9.79, 29.31], [1.95, 4.77, 29.34], [8.19, 2.89, 29.73], [6.17, 2.89, 6.89], [6.17, 5.64, 7.7], [4.11, 1.05, 7.53], [6.17, 8.47, 7.66], [0.0, 5.33, 9.58], [4.11, 8.21, 9.86], [6.17, 3.22, 9.84], [4.11, 1.31, 10.4], [6.17, 7.89, 12.08], [6.17, 1.06, 12.49], [4.11, 5.9, 12.49], [6.17, 3.92, 12.89], [8.23, 0.82, 14.5], [4.11, 3.68, 14.9], [6.17, 8.52, 14.9], [4.11, 6.54, 15.3], [6.17, 3.43, 16.91], [6.17, 6.29, 17.32], [4.11, 1.45, 17.32], [6.17, 9.15, 17.72], [8.23, 6.05, 19.33], [4.11, 8.91, 19.73], [6.17, 4.07, 19.73], [4.11, 2.08, 20.13], [6.17, 8.67, 21.74], [6.17, 1.84, 22.15], [4.11, 6.68, 22.15], [6.17, 4.7, 22.55], [8.23, 1.6, 24.16], [4.11, 4.46, 24.56], [6.17, 9.3, 24.56], [4.12, 7.3, 25.06], [6.11, 4.24, 26.62], [6.3, 7.04, 26.96], [4.16, 2.21, 26.98], [6.16, 0.2, 27.42], [0.06, 6.97, 28.87], [4.17, 9.44, 29.34], [6.26, 4.81, 29.79], [3.74, 2.4, 29.96], [1.78, 2.77, 50.49], [7.52, 9.46, 49.87], [5.06, 0.63, 50.31], [1.77, 2.76, 48.88], [6.11, 0.24, 49.1], [7.01, 1.35, 48.01], [6.08, 8.51, 47.99], [0.41, 8.08, 47.95], [2.95, 8.59, 48.07], [2.09, 1.25, 48.1], [4.61, 0.8, 47.9], [7.2, 2.75, 46.94], [3.22, 0.34, 46.96], [7.5, 9.05, 45.92], [0.12, 1.79, 45.91], [5.86, 2.24, 45.87], [3.36, 1.8, 45.91], [4.23, 9.04, 45.88], [1.77, 9.54, 45.97], [0.39, 0.32, 44.88], [4.49, 2.74, 44.85], [5.6, 8.56, 43.83], [4.74, 1.29, 43.82], [7.23, 0.82, 43.82], [1.49, 1.29, 43.83], [0.63, 8.56, 43.82], [3.12, 8.09, 43.82], [5.86, 0.32, 42.79], [1.74, 2.74, 42.79], [6.11, 1.77, 41.74], [6.97, 9.04, 41.75], [4.48, 9.51, 41.75], [2.0, 9.04, 41.74], [2.86, 1.77, 41.75], [0.37, 2.24, 41.75], [7.23, 2.74, 40.71], [3.11, 0.32, 40.71], [4.23, 1.29, 39.67], [3.37, 8.56, 39.67], [5.86, 8.09, 39.67], [0.11, 8.56, 39.67], [7.48, 1.29, 39.67], [1.74, 0.82, 39.67], [4.49, 2.74, 38.63], [0.37, 0.32, 38.63], [4.74, 9.04, 37.59], [5.6, 1.77, 37.6], [3.11, 2.24, 37.6], [0.63, 1.77, 37.59], [1.49, 9.04, 37.6], [7.23, 9.51, 37.6], [5.85, 0.31, 36.55], [1.74, 2.75, 36.56], [2.82, 8.61, 35.58], [2.05, 1.36, 35.46], [4.5, 0.82, 35.48], [6.98, 1.25, 35.48], [6.07, 8.53, 35.5], [0.32, 8.09, 35.57], [3.1, 0.32, 34.46], [7.24, 2.7, 34.44], [3.46, 1.63, 33.26], [4.08, 8.85, 33.55], [1.66, 9.51, 33.54], [7.49, 9.03, 33.48], [0.14, 1.79, 33.29], [5.89, 2.14, 33.39], [4.49, 7.62, 32.29], [0.33, 0.26, 32.4], [1.43, 9.57, 31.13], [4.9, 9.02, 31.34], [7.29, 0.29, 31.24], [1.78, 7.62, 50.49], [7.52, 4.61, 49.87], [5.06, 5.48, 50.31], [1.77, 7.6, 48.88], [6.11, 5.08, 49.1], [7.01, 6.2, 48.01], [6.08, 3.66, 47.99], [0.41, 3.23, 47.95], [2.95, 3.74, 48.07], [2.09, 6.09, 48.1], [4.61, 5.65, 47.9], [7.2, 7.59, 46.94], [3.22, 5.18, 46.96], [7.5, 4.2, 45.92], [0.12, 6.63, 45.91], [5.86, 7.09, 45.87], [3.36, 6.64, 45.91], [4.23, 4.19, 45.88], [1.77, 4.69, 45.97], [0.39, 5.17, 44.88], [4.49, 7.59, 44.85], [5.6, 3.71, 43.83], [4.74, 6.13, 43.82], [7.23, 5.66, 43.82], [1.49, 6.13, 43.83], [0.63, 3.71, 43.82], [3.12, 3.24, 43.82], [5.86, 5.16, 42.79], [1.74, 7.59, 42.79], [6.11, 6.62, 41.74], [6.97, 4.2, 41.75], [4.48, 4.66, 41.75], [2.0, 4.19, 41.74], [2.86, 6.62, 41.75], [0.37, 7.09, 41.75], [7.23, 7.59, 40.71], [3.11, 5.16, 40.71], [4.23, 6.13, 39.67], [3.37, 3.71, 39.67], [5.86, 3.24, 39.67], [0.11, 3.71, 39.67], [7.48, 6.13, 39.67], [1.74, 5.66, 39.67], [4.49, 7.59, 38.63], [0.37, 5.16, 38.63], [4.74, 4.19, 37.59], [5.6, 6.62, 37.6], [3.11, 7.09, 37.6], [0.63, 6.62, 37.59], [1.49, 4.2, 37.6], [7.23, 4.66, 37.6], [5.85, 5.15, 36.54], [1.73, 7.61, 36.57], [2.85, 3.76, 35.59], [2.05, 6.22, 35.49], [4.5, 5.66, 35.46], [6.94, 6.11, 35.46], [6.11, 3.69, 35.48], [0.36, 3.19, 35.51], [3.07, 5.16, 34.47], [7.2, 7.59, 34.48], [3.4, 6.5, 33.25], [4.02, 4.06, 33.47], [1.6, 4.63, 33.63], [7.5, 4.14, 33.41], [0.21, 6.72, 33.49], [5.9, 7.13, 33.27], [4.59, 2.81, 32.35], [0.32, 5.25, 32.51], [1.59, 5.33, 31.37], [5.62, 4.02, 31.69], [7.3, 5.76, 31.48]], "largest_force_eV_per_A": 0.138}, "notes_on_the_results": {"warnings": ["AlF₃'s bare levels, and so the dipole, are those of its partly filled plane, and may be far from a real surface's. So may the line-up, where the crystals hardly bond.", "The joined cell has rearranged, moving an atom of F in AlF₃ by 1.9 Å, and another search could end elsewhere.", "Alone, the slab of AlF₃ has rearranged, moving an atom of F by 1.6 Å, much as in the joined cell. Its bare levels are that slab's, and the work is measured against it."]}, "run_times": ["structure search with the learned potential PET-MAD and D3 (224 atoms): 1,061 s on 16 vCPUs (AMD EPYC).", "r²SCAN+rVV10 potentials and edges of a bulk crystal in our DFT code, 2 runs (4 to 8 atoms): 6 to 9 s each on 16 vCPUs (AMD EPYC).", "HSE06 band edges of a bulk crystal in our DFT code, 2 runs (4 to 8 atoms): 10 to 14 s each on 16 vCPUs (AMD EPYC, Intel Xeon).", "r²SCAN+rVV10 relaxation of a slab in our DFT code, 6 runs (80 to 224 atoms): 101 to 3,894 s each on 16 vCPUs (AMD EPYC, Intel Xeon).", "r²SCAN+rVV10 single point of a slab in our DFT code, 2 runs (224 atoms): 293 to 311 s each on 60 vCPUs (Intel Xeon).", "r²SCAN+rVV10 single point of a slab in our DFT code, 3 runs (80 to 144 atoms): 79 to 207 s each on 16 vCPUs (AMD EPYC, Intel Xeon)."]}